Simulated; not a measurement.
{"material": "P6₃/mmc ZrNi₃(10-10) on P3₁21 Se(10-10)", "family": "metals on semiconductors and insulators", "design": {"substrate": "Se", "film": "ZrNi3", "fit": 1}, "method": "One abrupt interface between two stoichiometric slabs in vacuum, at 0 K, with the film strained to the substrate. Indices are on the axes of each space group's standard setting. Each crystal was relaxed beforehand in r²SCAN+rVV10 in VASP. The learned potential PET-MAD ranked its faces and endings, and with D3 chose the arrangement, and but for magnetic metals and some other magnets set the film's thinning and inner displacements and each slab's far face, which DFT holds as they are. r²SCAN+rVV10 in our DFT code (PAW, 480 eV, dipole correction) relaxed up to 6 Å on each side of the interface, and the same atoms of each slab alone, for up to three pairs of endings. The values are those of the pair with the highest work of separation less the cost of its two cuts, which is the potential's less what the bare slabs gain in DFT. Band edges are those of the unstrained bulk crystals in HSE06, plus any spin–orbit shift from r²SCAN in VASP, lined up by the atoms' potentials in each slab's middle, and followed to the interface along any field there.", "check_against_measurements": {"summary": "The barriers were compared with published measurements on 249 pairs, whatever face was measured and with a pair's two barriers related by its measured gap, and were 0.45 eV off for electrons and 0.53 for holes (root mean square), with the largest misses on wide gaps. Their differences between two substrates under one metal beat predicting none, though for electrons only narrowly without the gaps of over 5 eV, but those between two metals on one substrate didn't: they were 0.44 eV off against 0.38, though 70% of those measured at 0.2 eV or more had the right sign. The works were compared with those of 62 pairs, mostly from liquid drops on ceramics or glass and then raised by 28% (the median by which the solid metals' calculated surface energies exceed their liquids' measured surface tensions), and were 0.76 J/m² too high on average, most of all on nitrides, SiC and diamond, and their differences were worse than predicting none (1.04 against 0.54 J/m²). The dipole is unchecked. Where two metals' barriers were calculated to differ by 0.65 eV or more, the measured difference was typically a third of that, so a ranking of metals is the calculation's, and may not hold in real contacts. The 25 electron barriers that were calculated at 0.6 eV or less, with 1.5 eV or more for holes, were 0.5 eV too low on average. About a fifth of the library was added after this comparison: most of its magnets, ordered alloys and semimetals, every crystal of over 24 atoms, and those with Pr, Nd or a noble gas. Eleven electron barriers with those metals, seven of them Cr's, were then 0.77 eV off, or 0.43 without Cr on BN, which was 2.2 eV too low. Three more were stopped unfinished.", "properties": {"electron barrier": {"bar": "missed, with an error in a change of substrate of 0.63 eV, against a bar of 0.40 and 1.31 for predicting no change", "least_change_taken_as_resolved": "0.65 eV"}, "hole barrier": {"bar": "missed, with an error in a change of substrate of 0.80 eV, against a bar of 0.40 and 1.71 for predicting no change", "least_change_taken_as_resolved": "0.8 eV"}}, "failed": {"a barrier's change between two metals on one substrate": "an error of 0.44 eV, against a bar of 0.40 and 0.38 for predicting no change", "work of separation": "an error in a change of 1.04 J/m², against a bar of 0.45 and 0.54 for predicting no change"}}, "known_limit": "Against measurements of liquid metals on crystals with a gap, this method's works of separation did worse than predicting no change. They are those of ideal, clean faces, and can be many times the measured ones, above all on diamond, SiC and nitrides.", "warnings": ["Nothing tests how far the two crystals would react in time, or whether this interface could be grown. Other faces, endings or oxygen contents can give very different values."], "caution": "Some of these results are doubtful; see the notes after them.", "substrate": {"formula": "Se", "space_group": "P3_121", "lattice_lengths_A": [4.312, 4.312, 5.031], "face": "(10-10)", "cells_in_the_ending": 1, "outer_planes_before_relaxing": "Se, Se at 0.9 Å, Se at 1.7 Å", "hse06_gap_eV": 1.57, "r2scan_rvv10_gap_without_spin_orbit_coupling_eV": 1.09, "spin_orbit_coupling_included": true, "bare_ionisation_energy_eV": 5.42, "bare_electron_affinity_eV": 3.85}, "film": {"formula": "ZrNi3", "space_group": "P6_3/mmc", "lattice_lengths_A": [5.248, 5.248, 4.263], "face": "(10-10)", "cells_in_the_ending": 1, "outer_planes_before_relaxing": "Ni₂, ZrNi at 0.8 Å, ZrNi at 2.4 Å", "on_the_relaxed_bare_face": "each element's outermost atom lies at a depth of 0.0 Å for Ni and 0.8 Å for Zr", "note": "The lattice lengths are the unstrained crystal's, and the bare levels the strained film's.", "bare_work_function_eV": 4.97}, "fit": "1 cell of ZrNi₃(10-10) on 1 of Se(10-10), with [0001] along [1-210], in 21.7 Å² and 42 atoms; the film is strained by +1.1% and −4.1% in the plane and +1.2% along its normal", "values": {"electron_barrier_eV": 1.15, "hole_barrier_eV": 0.43, "work_of_separation_J_per_m2": 2.95, "shortest_distance_across_A": 2.26, "interface_dipole_eV": -0.03}, "standard_errors": {"work_of_separation_J_per_m2": 0.07, "electron_barrier_eV": 0.05, "hole_barrier_eV": 0.05, "interface_dipole_eV": 0.57, "shortest_distance_across_A": 0.01}, "definitions": {"electron_barrier_eV": "The substrate's conduction edge less the Fermi level.", "hole_barrier_eV": "The Fermi level less the substrate's valence edge.", "work_of_separation_J_per_m2": "The energy to part the interface into two relaxed slabs, with the film still strained.", "shortest_distance_across_A": "The shortest distance between an atom of the substrate and one of the film.", "interface_dipole_eV": "How far joining raises the film's levels against the substrate's, from where a common vacuum level puts them.", "standard_errors": "Rough allowances for tied endings, a field in a slab, charge in r²SCAN's bands or a semimetal's gap on the k-mesh. They aren't statistical, and leave out the method's own error."}, "search": ["the learned potential PET-MAD, with D3's dispersion, relaxed 32 placings of 2 pairs of endings, and has a work of separation of 3.18 J/m² for this one", "Se ends, before relaxing and in one cell of its face, in Se, Se at 0.9 Å, Se at 1.7 Å", "ZrNi₃ ends, before relaxing and in one cell of its face, in Ni₂, ZrNi at 0.8 Å, ZrNi at 2.4 Å"], "other_endings": ["in the same DFT with ZrNi₃ ending in ZrNi, Ni₂ at 0.8 Å, Ni₂ at 2.2 Å, ZrNi at 3.0 Å, which ranks 0.08 J/m² behind: electron barrier 1.26 eV, hole barrier 0.32 eV, dipole −1.17 eV and work of separation 2.82 J/m², with a bare work function of 3.93 eV for ZrNi₃ and Ni–Se nearest across (its joined cell's furthest atom, of Se, moved 1.38 Å; less sure, for a rearranged joined cell)", "another pair of endings ties with the first, in this ranking or in the potential's alone, so its values could have come first"], "bonding": "shortest distance across 2.26 Å (Ni–Se, the film's atom first); contacts within 1.17 times their covalent radii and 0.7 Å of both atoms' shortest: Ni–Se 23.0 per nm² at 2.26–2.31 Å, Zr–Se 4.6 per nm² at 2.70 Å", "structure": {"cell_A": [[4.312, 0.0, 0.0], [0.0, 5.031, 0.0], [0.0, 0.0, 48.0]], "symbols": "Se Se Se Se Se Se Se Se Se Se Se Se Se Se Se Se Se Se Ni Ni Ni Zr Zr Ni Ni Ni Ni Ni Ni Zr Zr Ni Ni Ni Ni Ni Ni Zr Zr Ni Ni Ni", "substrate_atoms": 18, "positions_from_the_learned_potential_A": [[2.6, 4.93, 6.81], [1.18, 1.6, 7.59], [2.62, 3.26, 8.51], [0.46, 5.02, 10.69], [3.33, 1.68, 11.54], [0.49, 3.35, 12.39], [2.65, 0.0, 14.42], [1.17, 1.68, 15.27], [2.65, 3.35, 16.12], [0.49, 0.0, 18.16], [3.33, 1.68, 19.01], [0.49, 3.35, 19.86], [2.65, 0.0, 21.89], [1.25, 1.75, 22.8], [3.36, 4.02, 23.82], [0.38, 0.8, 24.74], [3.09, 0.04, 27.25], [1.12, 2.58, 27.63], [1.75, 3.87, 41.19], [1.75, 1.24, 41.19], [3.91, 0.04, 40.54], [3.91, 2.56, 40.44], [1.75, 0.04, 38.97], [1.75, 2.56, 38.79], [3.91, 3.75, 38.1], [3.91, 1.37, 38.1], [1.75, 1.36, 36.68], [1.75, 3.75, 36.68], [3.91, 2.56, 35.97], [3.91, 0.04, 35.85], [1.75, 2.56, 34.34], [1.75, 0.04, 34.22], [3.91, 1.23, 33.51], [3.91, 3.89, 33.51], [1.76, 3.89, 32.07], [1.76, 1.22, 32.07], [3.9, 0.04, 31.33], [3.91, 2.56, 31.32], [1.78, 0.05, 29.63], [1.75, 2.56, 29.81], [4.0, 3.8, 28.95], [4.0, 1.34, 28.93]], "relaxed_positions_A": [[2.6, 4.93, 6.81], [1.18, 1.6, 7.59], [2.62, 3.26, 8.51], [0.46, 5.02, 10.69], [3.33, 1.68, 11.54], [0.49, 3.35, 12.39], [2.65, 0.0, 14.42], [1.17, 1.68, 15.27], [2.65, 3.35, 16.12], [0.49, 0.0, 18.16], [3.33, 1.68, 19.01], [0.49, 3.35, 19.86], [2.65, 0.0, 21.89], [1.23, 1.77, 22.77], [3.35, 4.02, 23.82], [0.41, 0.82, 24.7], [3.08, 0.03, 27.29], [1.15, 2.57, 27.67], [1.73, 3.87, 41.22], [1.73, 1.24, 41.22], [3.88, 0.04, 40.58], [3.88, 2.56, 40.48], [1.73, 0.04, 39.01], [1.73, 2.56, 38.83], [3.88, 3.75, 38.14], [3.88, 1.37, 38.14], [1.73, 1.36, 36.72], [1.73, 3.75, 36.72], [3.88, 2.56, 36.0], [3.88, 0.04, 35.88], [1.73, 2.56, 34.38], [1.73, 0.04, 34.26], [3.88, 1.22, 33.55], [3.88, 3.89, 33.55], [1.73, 3.9, 32.11], [1.73, 1.22, 32.11], [3.88, 0.04, 31.37], [3.89, 2.55, 31.36], [1.77, 0.05, 29.65], [1.75, 2.56, 29.85], [3.99, 3.77, 28.98], [3.99, 1.35, 28.96]], "largest_force_eV_per_A": 0.013}, "notes_on_the_results": {"warnings": ["The joined cell has rearranged, moving an atom of Se in Se by 1.9 Å, and another search could end elsewhere.", "The crystals have begun to react or mix, and the values include that. These atoms have lost at least half of their shortest bonds to their own crystal, and are bonded to the other: 2 Se of Se (from Se to Ni)."]}, "run_times": ["structure search with the learned potential PET-MAD and D3 (42 atoms): 179 s on 16 vCPUs (AMD EPYC).", "r²SCAN+rVV10 potentials and edges of a bulk crystal in our DFT code (3 atoms): 14 s on 16 vCPUs (Intel Xeon).", "HSE06 band edges of a bulk crystal in our DFT code (3 atoms): 12 s on 16 vCPUs (AMD EPYC).", "r²SCAN+rVV10 relaxation of a slab in our DFT code, 5 runs (18 to 42 atoms): 43 to 141 s each on 16 vCPUs (Intel Xeon).", "r²SCAN+rVV10 single point of a slab in our DFT code, 5 runs (18 to 42 atoms): 20 to 120 s each on 16 vCPUs (AMD EPYC, Intel Xeon)."]}